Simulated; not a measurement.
{"formula": "YCuTeS", "space_group": "P2_1/c", "property": "effective masses", "method": {"name": "r²SCAN without spin–orbit coupling or phonons, as the bare bands' conductivity masses, averaged over each edge's carriers at 300 K", "program": "The DFT code and BoltzTraP2 26.3.1", "known_error": "In our tests against HSE06 with spin–orbit coupling, r²SCAN's mean masses were 8% off for the electrons of 12 semiconductors and 13% off for the holes of nine, which were mostly too light."}, "notes": ["A carrier's mass is the harmonic mean over directions.", "The distance to the next band is the least at one k-point, among the states within 0.1 eV of the edge.", "Spin–orbit coupling on its heavy atoms can change the masses markedly.", "Coordinates of k are in the reciprocal axes of the conventional cell.", "The remaining notes are on the crystal's structure and ground state.", "r²SCAN puts Cu's and Ag's filled d levels too high, so such a compound's gap is typically 0.6 to 1.1 eV too narrow, and can close.", "With spin–orbit coupling a gap in r²SCAN is usually too narrow, so it needn't be nearer the real one than the gap without."], "structure": {"cell": {"a": 6.309, "b": 7.42, "c": 7.441, "beta": 92.73}, "sites": [["Y", "4e", 0.1377, 0.0227, 0.2699], ["Cu", "4e", 0.4229, 0.6543, 0.4637], ["Te", "4e", 0.3791, 0.1115, 0.7242], ["S", "4e", 0.0774, 0.7322, 0.4993]], "relaxed_in": "r²SCAN", "starting_structure": "a guess, made by putting other elements into another crystal's structure, and relaxing or resizing it with learned potentials"}, "values": {"electron_mass_mₑ": 0.49, "electron_masses_by_direction_mₑ": {"at 19° from [101]": 0.23, "along b": 0.62, "at 20° from a": 4.0}, "electron_density_of_states_mass_mₑ": 1.1, "effective_density_of_conduction_states_at_300_K_per_cm3": 2.8e+19, "conduction_bottom_at": "near k = (0.13, 0, −0.05)", "distance_to_the_next_conduction_band_eV": 1.04, "hole_mass_mₑ": 0.63, "hole_masses_by_direction_mₑ": {"at 13° from [101]": 0.29, "along b": 1.5, "at 23° from [10−1]": 1.7}, "hole_density_of_states_mass_mₑ": 0.86, "effective_density_of_valence_states_at_300_K_per_cm3": 2e+19, "valence_top_at": "Γ", "distance_to_the_next_valence_band_eV": 0.05}, "ground_state": {"method": "r²SCAN", "program": "dft", "energy_above_hull_meV_per_atom": 35, "magnetic_order": "none"}, "run_times": {"this_property": ["r²SCAN single point with band energies, 6 runs (16 atoms, 72 k-points): from 12 s (bands at 53 k-points) to 29 s (bands at 320 k-points) on 16 vCPUs (AMD EPYC), summing to 2.2 min.", "r²SCAN single point with band energies (16 atoms, 72 k-points, bands at 1 k-point): 14 s on 4 vCPUs (AMD EPYC).", "BoltzTraP2, band interpolation and Boltzmann transport (16 atoms, 5 bands, 759 irreducible k-points): 27 s on 4 vCPUs (AMD EPYC).", "Together these used 39 vCPU-minutes."]}}